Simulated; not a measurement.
{"formula": "La3Pd2Ge3", "space_group": "Cmcm", "property": "Bader charges", "method": {"name": "r²SCAN, with Bader's analysis of the density", "program": "our DFT code", "known_error": "In our tests on over 100 crystals, our DFT code's and VASP's mean charges of an element differed by 0.01 e in the median, and by about 0.3 e at most, in perchlorates, where our DFT code's match a calculation with all the electrons."}, "notes": ["Sites are numbered by element in the order of the structure's list, and are given only where an element's atoms differ by 0.05 e or more.", "A Bader charge is not an oxidation state: in a salt it's usually smaller, and in an alloy it also counts how the atoms share the space.", "Our own script averages the atoms' charges, and gives any maximum of the density on a bond between two like atoms of a non-metal or metalloid to those atoms.", "Electrons between the atoms, as in an electride, count as an atom's unless the density has a maximum there."], "caution": "The crystal's structure or ground state is in some doubt; see the notes after the results.", "values": {"mean_charges_e": {"La": 1.54, "Pd": -0.94, "Ge": -0.92}, "charges_of_unlike_sites_e": {"La1": 1.5, "La2": 1.57, "Ge1": -1.23, "Ge2": -0.77}, "mean_basin_volumes_Å3": {"La": 23.0, "Pd": 23.5, "Ge": 25.6}}, "structure": {"cell": {"a": 4.383, "b": 11.16, "c": 15.781}, "sites": [["La", "4c", 0, 0.0895, 0.25], ["La", "8f", 0, 0.3637, 0.0942], ["Pd", "8f", 0, 0.3463, 0.6193], ["Ge", "4c", 0, 0.8014, 0.25], ["Ge", "8f", 0, 0.0861, 0.0496]], "relaxed_in": "r²SCAN", "starting_structure": "a guess, made by putting other elements into a known structure and scaling its cell"}, "ground_state": {"method": "r²SCAN", "program": "our DFT code", "energy_above_hull_meV_per_atom": 0, "magnetic_order": "none"}, "notes_on_the_results": {"notes": ["The remaining notes are on the crystal's structure and ground state.", "The crystal's relaxation moved far from the starting structure."]}, "run_times": {"this_property": ["Our DFT code, r²SCAN single point with Bader charges (16 atoms, 288 k-points): 29 s on 16 vCPUs (Intel Xeon)."]}}